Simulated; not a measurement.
{"material": "P-4m2 AlInP₂(100) [zincblende (110)] on Ima2 Sr₂In₂O₅(100)", "family": "junctions of semiconductors and insulators", "design": {"substrate": "Sr2In2O5", "film": "AlInP2", "fit": 1}, "method": "One abrupt interface between two stoichiometric slabs in vacuum, at 0 K, with the film strained to the substrate. Indices are on the axes of each space group's standard setting. Each crystal was relaxed beforehand in r²SCAN+rVV10 in VASP. The learned potential PET-MAD ranked its faces and endings, and with D3 chose the arrangement, and but for magnetic metals and some other magnets set the film's thinning and inner displacements and each slab's far face, which DFT holds as they are. r²SCAN+rVV10 in our DFT code (PAW, 480 eV, dipole correction) relaxed up to 6 Å on each side of the interface, and the same atoms of each slab alone, for up to three pairs of endings. The values are those of the pair with the highest work of separation less the cost of its two cuts, which is the potential's less what the bare slabs gain in DFT. That pair's bare substrate is then looked up in a table, made once beforehand, of the slabs that this library's calculations relaxed for the same cut of that face. The lowest in the same cell and on the same k-mesh is taken, unless one on another mesh, or in a smaller cell that tiles this one, is clearly lower. Any with more paired anions is passed over. The table's slab is run as it stands, in this cell and on this k-mesh, and here it's 0.43 J/m² lower than the search's own. So the work of separation, the substrate's bare levels and the dipole are that slab's. The bare film is the search's own, and may not be its lowest. The field that carries the joined cell's band edges to the interface is still fitted with the search's own slab. Band edges are those of the unstrained bulk crystals in HSE06, plus any spin–orbit shift, lined up by the atoms' potentials in each slab's middle, and followed to the interface along any field there. The spin–orbit shifts of Sr₂In₂O₅ and AlInP₂ are from r²SCAN in VASP. For Sr₂In₂O₅, VASP's first run ended with a residual of over 0.02 in its density, so the shifts are a second's, which left the kinetic energy's density unmixed.", "check_against_measurements": {"summary": "The valence offsets were compared with published measurements on 103 pairs, whatever face was measured, and the conduction offsets on 40, many of them derived from measured gaps. They were 0.91 and 0.93 eV off (root mean square). Half of the valence offsets were within 0.38 eV, but 19 missed by over 1 eV, and the worst by 3.9 eV. Sorted afterwards, those with a face that is said to be made neutral by a partly filled plane, or with a warning of a field, did no better than predicting no change, and those with a gap of over 6 eV were about 1.2 eV off. The work and the dipole are unchecked. About a fifth of the library was added after this comparison: most of its magnets, ordered alloys and semimetals, every crystal of over 24 atoms, and those with Pr, Nd or a noble gas.", "properties": {"valence offset": {"bar": "missed, with a mean error in a change of 0.92 eV, against a bar of 0.35 and 1.76 for predicting no change", "least_change_taken_as_resolved": "0.95 eV"}, "conduction offset": {"bar": "missed, with a mean error in a change of 0.70 eV, against a bar of 0.35 and 1.42 for predicting no change", "least_change_taken_as_resolved": "0.95 eV"}}}, "known_limit": "Our DFT code often warns that a k-mesh, which is shifted off Γ, lacks the crystal's symmetry. For 107 bulk crystals with that warning, the HSE06 gaps were within 0.1 eV of VASP's. Its effect on the slabs is untested.", "warnings": ["Under this face, AlInP₂'s ordered cell has planes with unlike shares of In and Al, where a random alloy's are alike. So its bare levels and the values belong to this ordering and ending, and needn't be the alloy's.", "AlInP₂ is a small ordered cell, which stands for a crystal whose mixed atoms are usually disordered. Its gap and band edges may differ from a random one's by a few tenths of an eV.", "Nothing tests how far the two crystals would react in time, or whether this interface could be grown. Other faces, endings or oxygen contents can give very different values."], "caution": "Some of these results are doubtful; see the notes after them.", "substrate": {"formula": "Sr2In2O5", "space_group": "Ima2", "lattice_lengths_A": [15.853, 6.059, 5.819], "face": "(100)", "cells_in_the_ending": 1, "outer_planes_before_relaxing": "InO, O₂ at 1.8 Å, Sr₂ at 2.3 Å (the cut goes through a plane of In₂O₂, and leaves it partly filled, with InO)", "on_the_relaxed_bare_face": "each element's outermost atom lies at a depth of 0.0 Å for Sr, 0.4 Å for O and 1.5 Å for In", "hse06_gap_eV": 2.3, "r2scan_rvv10_gap_without_spin_orbit_coupling_eV": 1.4, "spin_orbit_coupling_included": true, "bare_ionisation_energy_eV": 4.29, "bare_electron_affinity_eV": 2.0}, "film": {"formula": "AlInP2", "space_group": "P-4m2", "lattice_lengths_A": [4.0, 4.0, 5.688], "face": "(100)", "cells_in_the_ending": 1, "outer_planes_before_relaxing": "AlP, InP at 2.0 Å", "on_the_relaxed_bare_face": "each element's outermost atom lies at a depth of 0.0 Å for P, 0.7 Å for Al and 2.1 Å for In", "note": "The lattice lengths are the unstrained crystal's, and the bare levels the strained film's.", "hse06_gap_eV": 2.19, "r2scan_rvv10_gap_without_spin_orbit_coupling_eV": 1.84, "spin_orbit_coupling_included": true, "bare_ionisation_energy_eV": 6.01, "bare_electron_affinity_eV": 3.83}, "fit": "3 cells of AlInP₂(100) on 2 of Sr₂In₂O₅(100), with [001] along [001], in 70.5 Å² and 168 atoms; the film is strained by +2.3% and +1.0% in the plane and −1.1% along its normal", "values": {"valence_offset_eV": 1.49, "conduction_offset_eV": 1.38, "work_of_separation_J_per_m2": 2.04, "shortest_distance_across_A": 1.65, "interface_dipole_eV": 3.21, "alignment": "staggered (type II), with the lower conduction edge in Sr₂In₂O₅ and the higher valence edge in AlInP₂"}, "standard_errors": {"valence_offset_eV": 0.13, "conduction_offset_eV": 0.13, "interface_dipole_eV": 0.13}, "definitions": {"valence_offset_eV": "The film's valence edge less the substrate's.", "conduction_offset_eV": "The film's conduction edge less the substrate's.", "work_of_separation_J_per_m2": "The energy to part the interface into two relaxed slabs, with the film still strained.", "shortest_distance_across_A": "The shortest distance between an atom of the substrate and one of the film.", "interface_dipole_eV": "How far joining raises the film's levels against the substrate's, from where a common vacuum level puts them.", "standard_errors": "Rough allowances for tied endings, a field in a slab, charge in r²SCAN's bands or a semimetal's gap on the k-mesh. They aren't statistical, and leave out the method's own error."}, "search": ["the learned potential PET-MAD, with D3's dispersion, relaxed 32 placings of 2 pairs of endings, and has a work of separation of 2.65 J/m² for this one, against its own bare slabs", "Sr₂In₂O₅ ends, before relaxing and in one cell of its face, in InO, O₂ at 1.8 Å, Sr₂ at 2.3 Å (the cut goes through a plane of In₂O₂, and leaves it partly filled, with InO)", "AlInP₂ ends, before relaxing and in one cell of its face, in AlP, InP at 2.0 Å", "AlInP₂'s indices are on its ordered cell's axes, and its (100) is the (110) face of its parent zincblende"], "other_endings": ["with AlInP₂ ending in InP, AlP at 2.0 Å, the search's own cells rank 0.57 J/m² behind in the same DFT, and that pair was taken no further"], "bonding": "shortest distance across 1.65 Å (P–O, the film's atom first); contacts within 1.17 times their covalent radii and 0.7 Å of both atoms' shortest: P–O 1.4 per nm² at 1.65 Å, Al–O 4.3 per nm² at 1.75–1.78 Å, P–In 2.8 per nm² at 2.47–2.70 Å, Al–In 1.4 per nm² at 2.74 Å", "structure": {"cell_A": [[5.819, 0.0, 0.0], [0.0, 12.118, 0.0], [0.0, 0.0, 57.6]], "symbols": "In O O O Sr Sr O O In In O O Sr Sr O O In In O O O O Sr Sr O O In In O O Sr Sr O O In In O O O O Sr Sr O O In In O O Sr Sr O O In O In O O O Sr Sr O O In In O O Sr Sr O O In In O O O O Sr Sr O O In In O O Sr Sr O O In In O O O O Sr Sr O O In In O O Sr Sr O O In O In P Al P In P Al P In P Al P In P Al P In P Al P In P Al P In P Al P In P Al P In P Al P In P Al P In P Al P In P Al P In P Al P In P Al P In P Al P", "substrate_atoms": 108, "positions_from_the_learned_potential_A": [[2.84, 5.62, 7.54], [2.9, 3.75, 7.21], [2.64, 0.56, 9.22], [5.49, 2.57, 9.42], [0.0, 0.28, 9.9], [3.04, 2.96, 9.6], [1.44, 4.58, 11.23], [4.34, 4.66, 11.24], [2.86, 0.04, 11.57], [5.77, 3.07, 11.43], [1.4, 1.53, 11.78], [4.33, 1.49, 11.86], [0.03, 5.91, 13.19], [2.94, 3.17, 13.19], [2.61, 5.58, 13.69], [5.52, 3.51, 13.69], [0.19, 2.65, 15.46], [3.1, 0.38, 15.46], [2.28, 2.32, 15.46], [5.19, 0.71, 15.46], [5.52, 3.51, 17.23], [2.61, 5.58, 17.23], [2.94, 3.17, 17.72], [0.03, 5.91, 17.72], [4.34, 1.48, 19.15], [1.43, 1.55, 19.15], [5.77, 3.03, 19.42], [2.86, 0.0, 19.42], [4.34, 4.58, 19.69], [1.43, 4.51, 19.69], [2.94, 2.89, 21.12], [0.03, 0.14, 21.12], [5.52, 2.55, 21.61], [2.61, 0.48, 21.61], [3.1, 5.68, 23.38], [0.19, 3.41, 23.38], [5.19, 5.35, 23.38], [2.28, 3.74, 23.38], [2.61, 0.48, 25.16], [5.52, 2.55, 25.16], [0.07, 0.11, 25.65], [2.94, 2.85, 25.64], [1.49, 4.42, 26.88], [4.43, 4.64, 27.48], [2.88, 0.04, 27.38], [5.79, 3.04, 27.22], [1.38, 1.55, 27.65], [4.32, 1.62, 27.79], [5.64, 6.29, 29.16], [2.9, 3.26, 29.21], [2.19, 5.64, 29.37], [4.37, 4.8, 30.97], [2.78, 0.22, 31.35], [1.46, 2.11, 30.99], [2.84, 11.68, 7.54], [2.9, 9.81, 7.21], [2.64, 6.62, 9.22], [5.49, 8.63, 9.42], [0.0, 6.33, 9.9], [3.04, 9.02, 9.6], [1.44, 10.64, 11.23], [4.34, 10.72, 11.24], [2.86, 6.1, 11.57], [5.77, 9.13, 11.43], [1.4, 7.59, 11.78], [4.33, 7.55, 11.86], [0.03, 11.97, 13.19], [2.94, 9.23, 13.19], [2.61, 11.64, 13.69], [5.52, 9.57, 13.69], [0.19, 8.71, 15.46], [3.1, 6.44, 15.46], [2.28, 8.38, 15.46], [5.19, 6.77, 15.46], [5.52, 9.57, 17.23], [2.61, 11.64, 17.23], [2.94, 9.23, 17.72], [0.03, 11.97, 17.72], [4.34, 7.54, 19.15], [1.43, 7.61, 19.15], [5.77, 9.09, 19.42], [2.86, 6.06, 19.42], [4.34, 10.64, 19.69], [1.43, 10.57, 19.69], [2.94, 8.94, 21.12], [0.03, 6.2, 21.12], [5.52, 8.61, 21.61], [2.61, 6.54, 21.61], [3.1, 11.74, 23.38], [0.19, 9.47, 23.38], [5.19, 11.41, 23.38], [2.28, 9.8, 23.38], [2.61, 6.54, 25.16], [5.52, 8.61, 25.16], [0.02, 6.24, 25.66], [2.92, 8.93, 25.66], [1.44, 10.58, 27.05], [4.41, 10.72, 27.21], [2.79, 6.05, 27.33], [5.75, 9.11, 27.32], [1.32, 7.58, 27.44], [4.21, 7.64, 27.58], [0.09, 11.94, 29.13], [2.75, 9.2, 29.07], [2.63, 11.63, 29.44], [0.27, 9.26, 29.62], [2.89, 6.3, 31.19], [4.05, 8.01, 30.85], [2.65, 6.72, 49.82], [3.97, 8.74, 50.39], [5.16, 8.74, 48.34], [0.65, 6.72, 48.31], [2.24, 6.72, 46.28], [3.82, 8.74, 46.32], [5.13, 8.74, 44.33], [0.62, 6.71, 44.33], [2.23, 6.72, 42.36], [3.79, 8.75, 42.36], [5.13, 8.74, 40.38], [0.62, 6.71, 40.38], [2.23, 6.72, 38.4], [3.79, 8.75, 38.4], [5.07, 8.76, 36.36], [0.62, 6.74, 36.42], [2.32, 6.86, 34.53], [3.92, 8.78, 34.3], [5.57, 8.8, 31.24], [0.8, 6.79, 32.42], [2.65, 10.76, 49.82], [3.97, 0.66, 50.39], [5.16, 0.66, 48.34], [0.65, 10.76, 48.31], [2.24, 10.76, 46.28], [3.82, 0.66, 46.32], [5.13, 0.66, 44.33], [0.62, 10.75, 44.33], [2.23, 10.76, 42.36], [3.79, 0.67, 42.36], [5.13, 0.66, 40.38], [0.62, 10.75, 40.38], [2.23, 10.76, 38.4], [3.79, 0.67, 38.4], [5.18, 0.68, 36.49], [0.6, 10.75, 36.45], [2.21, 10.62, 34.48], [3.72, 0.62, 34.67], [5.07, 0.58, 32.78], [0.73, 10.9, 32.34], [2.65, 2.68, 49.82], [3.97, 4.7, 50.39], [5.16, 4.7, 48.34], [0.65, 2.68, 48.31], [2.24, 2.68, 46.28], [3.82, 4.7, 46.32], [5.13, 4.7, 44.33], [0.62, 2.67, 44.33], [2.23, 2.68, 42.36], [3.79, 4.71, 42.36], [5.13, 4.7, 40.38], [0.62, 2.67, 40.38], [2.23, 2.68, 38.4], [3.79, 4.71, 38.4], [5.15, 4.72, 36.4], [0.65, 2.71, 36.38], [2.29, 2.71, 34.4], [3.88, 4.73, 34.37], [5.33, 4.69, 32.42], [0.66, 2.52, 32.37]], "relaxed_positions_A": [[2.84, 5.62, 7.54], [2.9, 3.75, 7.21], [2.64, 0.56, 9.22], [5.49, 2.57, 9.42], [0.0, 0.28, 9.9], [3.04, 2.96, 9.6], [1.44, 4.58, 11.23], [4.34, 4.66, 11.24], [2.86, 0.04, 11.57], [5.77, 3.07, 11.43], [1.4, 1.53, 11.78], [4.33, 1.49, 11.86], [0.03, 5.91, 13.19], [2.94, 3.17, 13.19], [2.61, 5.58, 13.69], [5.52, 3.51, 13.69], [0.19, 2.65, 15.46], [3.1, 0.38, 15.46], [2.28, 2.32, 15.46], [5.19, 0.71, 15.46], [5.52, 3.51, 17.23], [2.61, 5.58, 17.23], [2.94, 3.17, 17.72], [0.03, 5.91, 17.72], [4.34, 1.48, 19.15], [1.43, 1.55, 19.15], [5.77, 3.03, 19.42], [2.86, 0.0, 19.42], [4.34, 4.58, 19.69], [1.43, 4.51, 19.69], [2.94, 2.89, 21.12], [0.03, 0.14, 21.12], [5.52, 2.55, 21.61], [2.61, 0.48, 21.61], [3.1, 5.68, 23.38], [0.19, 3.41, 23.38], [5.19, 5.35, 23.38], [2.28, 3.74, 23.38], [2.61, 0.48, 25.16], [5.52, 2.55, 25.16], [0.08, 0.1, 25.65], [2.95, 2.85, 25.63], [1.51, 4.41, 26.85], [4.45, 4.66, 27.46], [2.89, 0.04, 27.38], [5.8, 3.05, 27.21], [1.38, 1.55, 27.65], [4.32, 1.64, 27.78], [5.64, 6.32, 29.18], [2.91, 3.26, 29.23], [2.19, 5.63, 29.36], [4.37, 4.8, 30.95], [2.76, 0.22, 31.35], [1.46, 2.13, 30.98], [2.84, 11.68, 7.54], [2.9, 9.81, 7.21], [2.64, 6.62, 9.22], [5.49, 8.63, 9.42], [0.0, 6.33, 9.9], [3.04, 9.02, 9.6], [1.44, 10.64, 11.23], [4.34, 10.72, 11.24], [2.86, 6.1, 11.57], [5.77, 9.13, 11.43], [1.4, 7.59, 11.78], [4.33, 7.55, 11.86], [0.03, 11.97, 13.19], [2.94, 9.23, 13.19], [2.61, 11.64, 13.69], [5.52, 9.57, 13.69], [0.19, 8.71, 15.46], [3.1, 6.44, 15.46], [2.28, 8.38, 15.46], [5.19, 6.77, 15.46], [5.52, 9.57, 17.23], [2.61, 11.64, 17.23], [2.94, 9.23, 17.72], [0.03, 11.97, 17.72], [4.34, 7.54, 19.15], [1.43, 7.61, 19.15], [5.77, 9.09, 19.42], [2.86, 6.06, 19.42], [4.34, 10.64, 19.69], [1.43, 10.57, 19.69], [2.94, 8.94, 21.12], [0.03, 6.2, 21.12], [5.52, 8.61, 21.61], [2.61, 6.54, 21.61], [3.1, 11.74, 23.38], [0.19, 9.47, 23.38], [5.19, 11.41, 23.38], [2.28, 9.8, 23.38], [2.61, 6.54, 25.16], [5.52, 8.61, 25.16], [0.02, 6.24, 25.67], [2.92, 8.93, 25.66], [1.45, 10.58, 27.03], [4.42, 10.74, 27.19], [2.79, 6.04, 27.34], [5.75, 9.12, 27.33], [1.33, 7.58, 27.44], [4.21, 7.64, 27.57], [0.09, 11.95, 29.14], [2.74, 9.18, 29.08], [2.64, 11.62, 29.42], [0.25, 9.28, 29.62], [2.88, 6.28, 31.19], [4.06, 7.99, 30.83], [2.66, 6.73, 49.84], [3.98, 8.75, 50.41], [5.16, 8.75, 48.36], [0.65, 6.73, 48.33], [2.25, 6.73, 46.3], [3.83, 8.75, 46.34], [5.14, 8.75, 44.35], [0.63, 6.73, 44.35], [2.23, 6.74, 42.37], [3.8, 8.76, 42.37], [5.14, 8.75, 40.39], [0.63, 6.73, 40.39], [2.23, 6.74, 38.42], [3.8, 8.76, 38.42], [5.07, 8.76, 36.38], [0.63, 6.74, 36.42], [2.33, 6.87, 34.53], [3.93, 8.78, 34.3], [5.57, 8.81, 31.25], [0.79, 6.79, 32.42], [2.66, 10.77, 49.84], [3.98, 0.67, 50.41], [5.16, 0.67, 48.36], [0.65, 10.77, 48.33], [2.25, 10.77, 46.3], [3.83, 0.67, 46.34], [5.14, 0.67, 44.35], [0.63, 10.76, 44.35], [2.23, 10.77, 42.37], [3.8, 0.68, 42.37], [5.14, 0.67, 40.39], [0.63, 10.76, 40.39], [2.23, 10.77, 38.42], [3.8, 0.68, 38.42], [5.19, 0.68, 36.5], [0.61, 10.75, 36.45], [2.21, 10.62, 34.49], [3.72, 0.63, 34.67], [5.07, 0.59, 32.77], [0.72, 10.89, 32.34], [2.66, 2.69, 49.84], [3.98, 4.71, 50.41], [5.16, 4.71, 48.36], [0.65, 2.69, 48.33], [2.25, 2.69, 46.3], [3.83, 4.71, 46.34], [5.14, 4.71, 44.35], [0.63, 2.69, 44.35], [2.23, 2.7, 42.37], [3.8, 4.72, 42.37], [5.14, 4.71, 40.39], [0.63, 2.69, 40.39], [2.23, 2.7, 38.42], [3.8, 4.72, 38.42], [5.14, 4.72, 36.42], [0.65, 2.72, 36.39], [2.28, 2.71, 34.41], [3.87, 4.73, 34.37], [5.32, 4.68, 32.41], [0.66, 2.52, 32.37]], "largest_force_eV_per_A": 0.04}, "notes_on_the_results": {"warnings": ["The slab of Sr₂In₂O₅ carries a field, by which its levels are put 0.85 eV lower at the interface than in its middle. The values are less sure for that.", "Alone, the slab of Sr₂In₂O₅ has states deep in its gap, as a face that isn't fully reconstructed does. Its bare levels, the dipole and the work may therefore be far from a real surface's, and so may the line-up where the crystals hardly bond.", "The joined cell has rearranged, moving an atom of O in Sr₂In₂O₅ by 2.2 Å and an atom of Al in AlInP₂ by 1.3 Å, and another search could end elsewhere.", "Alone, the slab of Sr₂In₂O₅ has rearranged, moving an atom of In by 3.5 Å. Its bare levels are that slab's, and the work is measured against it.", "The method joins the film to the table's slab again only where under 0.5 J/m² of work is left, so this joined cell is the search's own, and may not be the lowest. A lower one would have a higher work, and could have another line-up and dipole.", "The comparison with measurements had each search's own bare slabs and joined cell, so it doesn't test a work that is found this way."]}, "run_times": ["structure search with the learned potential PET-MAD and D3 (168 atoms): 485 s on 16 vCPUs (AMD EPYC).", "r²SCAN+rVV10 potentials and edges of a bulk crystal in our DFT code, 2 runs (4 to 18 atoms): 5 to 13 s each on 16 vCPUs (AMD EPYC).", "HSE06 band edges of a bulk crystal in our DFT code (18 atoms): 15 s on 60 vCPUs (AMD EPYC).", "HSE06 band edges of a bulk crystal in our DFT code (4 atoms): 7 s on 16 vCPUs (AMD EPYC).", "r²SCAN+rVV10 relaxation of a slab in our DFT code, 5 runs (60 to 168 atoms): 49 to 577 s each on 16 vCPUs (AMD EPYC).", "r²SCAN+rVV10 single point of a slab in our DFT code, 5 runs (60 to 168 atoms): 23 to 326 s each on 16 vCPUs (AMD EPYC).", "r²SCAN+rVV10 single point of the table's slab in our DFT code (108 atoms): 94 s on 16 vCPUs (AMD EPYC).", "HSE06 band edges of Sr₂In₂O₅, at listed points and over the zone, in our DFT code (18 atoms): 29 s on 16 vCPUs (Intel Xeon).", "HSE06 band edges of AlInP₂, at listed points and over the zone, in our DFT code (4 atoms): 9 s on 16 vCPUs (AMD EPYC)."]}